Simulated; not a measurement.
{"series": "On the (100) face of a rock-salt oxide, a metal atom takes 2 Cl and then 1 py", "what_changes": "the compound", "about": "These values are gathered from the members' own records, and the series may have further members that aren't given here. A pair of members is compared in the methods that have both. The methods disagree on it if two put it in opposite orders, each by more than any stated margin, and it's otherwise too close to tell if one is within that margin. Signs are counted likewise. A percentage is null where the mean size is within the margin. Agreement between methods doesn't show that they're right.", "quantities": [{"quantity": "the energy to take up the last ligand, in eV", "methods_and_checks": ["A model of a step in thermal atomic layer etching. Materials and reagents are varied systematically, so this pair needn't be a known or workable etch. Each value is the energy of its equation's right side less the left, so a large positive one is a very unfavourable step. What isn't in square brackets is a gas. Each gas is the one written molecule, though some would condense or form dimers, as those of Al and Ga do strongly. Plane-wave PAW DFT, with no zero-point terms. Learned potentials proposed the structures, r²SCAN+rVV10 converged them, and any other method is a single point on those. RPBE has no dispersion term, so can put a state that dispersion binds, as it does a large adsorbed molecule, far too high. This sort of step hasn't been checked against measurements on surfaces. With two or more ligands on the atom, one search alone can miss a far lower form. "], "members": [{"member": "CaO", "note": "[Ca with 2 Cl, 2 H] + pyridine → [Ca with 2 Cl and 1 py, 2 H]. py is pyridine. By a learned potential, the surface with 2 Cl and 1 py on its Ca atom and 2 H on its O atoms is metastable by about 0.3 eV.", "r²SCAN+rVV10": -0.91, "HSE06-D3(BJ)": -0.98, "rev-vdW-DF2": -0.82, "RPBE": -0.18, "ωB97M-V": -0.95}, {"member": "CoO", "note": "[Co with 2 Cl, 2 H] + pyridine → [Co with 2 Cl and 1 py, 2 H]. With 2 Cl and 1 py, the Co atom has moved 3.3 Å from its site, and is already partly removed. py is pyridine. HSE06-D3(BJ) and rev-vdW-DF2 are less sure here. Its own record lists a doubt.", "r²SCAN+rVV10": -1.34, "HSE06-D3(BJ)": -1.11, "rev-vdW-DF2": -1.2, "RPBE": -0.03}, {"member": "NiO", "note": "[Ni with 2 Cl, 2 H] + pyridine → [Ni with 2 Cl and 1 py, 2 H]. py is pyridine. HSE06-D3(BJ) is less sure here.", "r²SCAN+rVV10": -1.52, "HSE06-D3(BJ)": -1.4, "rev-vdW-DF2": -1.33, "RPBE": -0.12, "ωB97M-V": -1.45}], "agreement": {"margin": 0.03, "all methods but RPBE": {"on_each_member's_sign": {"agree": 3, "disagree": 0}, "on_each_pair's_order": {"agree": 3, "disagree": 0}}, "all methods": {"on_each_member's_sign": {"agree": 2, "disagree": 0, "too_close_to_tell": 1}, "on_each_pair's_order": {"agree": 1, "disagree": 2}}, "HSE06-D3(BJ) against r²SCAN+rVV10": {"on_each_member's_sign": {"agree": 3, "disagree": 0}, "on_each_pair's_order": {"agree": 3, "disagree": 0}, "mean_difference": 0.0933, "mean_absolute_difference_as_percent_of_the_mean_size": 11.1, "mean_absolute_difference_in_changes_between_members_as_percent_of_their_mean_size": 49.2}, "rev-vdW-DF2 against r²SCAN+rVV10": {"on_each_member's_sign": {"agree": 3, "disagree": 0}, "on_each_pair's_order": {"agree": 3, "disagree": 0}, "mean_difference": 0.14, "mean_absolute_difference_as_percent_of_the_mean_size": 11.1, "mean_absolute_difference_in_changes_between_members_as_percent_of_their_mean_size": 16.4}, "ωB97M-V against r²SCAN+rVV10": {"on_each_member's_sign": {"agree": 2, "disagree": 0}, "on_each_pair's_order": {"agree": 1, "disagree": 0}, "mean_difference": 0.015, "mean_absolute_difference_as_percent_of_the_mean_size": 4.5, "mean_absolute_difference_in_changes_between_members_as_percent_of_their_mean_size": 18.0}, "RPBE against r²SCAN+rVV10": {"on_each_member's_sign": {"agree": 2, "disagree": 0, "too_close_to_tell": 1}, "on_each_pair's_order": {"agree": 1, "disagree": 2}, "mean_difference": 1.15, "mean_absolute_difference_as_percent_of_the_mean_size": 91.2, "mean_absolute_difference_in_changes_between_members_as_percent_of_their_mean_size": 109.8}}}, {"quantity": "the energy for the atom to leave with its ligands, in eV", "methods_and_checks": ["A model of a step in thermal atomic layer etching. Materials and reagents are varied systematically, so this pair needn't be a known or workable etch. Each value is the energy of its equation's right side less the left, so a large positive one is a very unfavourable step. What isn't in square brackets is a gas. Each gas is the one written molecule, though some would condense or form dimers, as those of Al and Ga do strongly. Plane-wave PAW DFT, with no zero-point terms. Learned potentials proposed the structures, r²SCAN+rVV10 converged them, and any other method is a single point on those. RPBE has no dispersion term, so can put a state that dispersion binds, as it does a large adsorbed molecule, far too high. This sort of step hasn't been checked against measurements on surfaces. With two or more ligands on the atom, one search alone can miss a far lower form. "], "members": [{"member": "CaO", "note": "[Ca with 2 Cl and 1 py, 2 H] → [vacancy, 2 H] + CaCl₂(py). By a learned potential, the surface with 2 Cl and 1 py on its Ca atom and 2 H on its O atoms is metastable by about 0.3 eV.", "r²SCAN+rVV10": 4.22, "HSE06-D3(BJ)": 4.7, "rev-vdW-DF2": 3.77, "RPBE": 2.18, "ωB97M-V": 4.24}, {"member": "CoO", "note": "[Co with 2 Cl and 1 py, 2 H] → [vacancy, 2 H] + CoCl₂(py). With 2 Cl and 1 py, the Co atom has moved 3.3 Å from its site, and is already partly removed. HSE06-D3(BJ) and rev-vdW-DF2 are less sure here. Its own record lists a doubt.", "r²SCAN+rVV10": 3.25, "HSE06-D3(BJ)": 3.19, "rev-vdW-DF2": 2.76, "RPBE": 0.72}, {"member": "NiO", "note": "[Ni with 2 Cl and 1 py, 2 H] → [vacancy, 2 H] + NiCl₂(py). HSE06-D3(BJ) is less sure here.", "r²SCAN+rVV10": 3.24, "HSE06-D3(BJ)": 3.21, "rev-vdW-DF2": 2.63, "RPBE": 0.59, "ωB97M-V": 3.09}], "agreement": {"margin": 0.03, "all methods but RPBE": {"on_each_member's_sign": {"agree": 3, "disagree": 0}, "on_each_pair's_order": {"agree": 2, "disagree": 0, "too_close_to_tell": 1}}, "all methods": {"on_each_member's_sign": {"agree": 3, "disagree": 0}, "on_each_pair's_order": {"agree": 2, "disagree": 0, "too_close_to_tell": 1}}, "HSE06-D3(BJ) against r²SCAN+rVV10": {"on_each_member's_sign": {"agree": 3, "disagree": 0}, "on_each_pair's_order": {"agree": 2, "disagree": 0, "too_close_to_tell": 1}, "mean_difference": 0.13, "mean_absolute_difference_as_percent_of_the_mean_size": 5.3, "mean_absolute_difference_in_changes_between_members_as_percent_of_their_mean_size": 55.1}, "rev-vdW-DF2 against r²SCAN+rVV10": {"on_each_member's_sign": {"agree": 3, "disagree": 0}, "on_each_pair's_order": {"agree": 2, "disagree": 0, "too_close_to_tell": 1}, "mean_difference": -0.517, "mean_absolute_difference_as_percent_of_the_mean_size": 14.5, "mean_absolute_difference_in_changes_between_members_as_percent_of_their_mean_size": 16.3}, "ωB97M-V against r²SCAN+rVV10": {"on_each_member's_sign": {"agree": 2, "disagree": 0}, "on_each_pair's_order": {"agree": 1, "disagree": 0}, "mean_difference": -0.065, "mean_absolute_difference_as_percent_of_the_mean_size": 2.3, "mean_absolute_difference_in_changes_between_members_as_percent_of_their_mean_size": 17.3}, "RPBE against r²SCAN+rVV10": {"on_each_member's_sign": {"agree": 3, "disagree": 0}, "on_each_pair's_order": {"agree": 2, "disagree": 0, "too_close_to_tell": 1}, "mean_difference": -2.41, "mean_absolute_difference_as_percent_of_the_mean_size": 67.4, "mean_absolute_difference_in_changes_between_members_as_percent_of_their_mean_size": 62.2}}}, {"quantity": "the energy of the whole removal from this site, in eV", "methods_and_checks": ["A model of a step in thermal atomic layer etching. Materials and reagents are varied systematically, so this pair needn't be a known or workable etch. Each value is the energy of its equation's right side less the left, so a large positive one is a very unfavourable step. What isn't in square brackets is a gas. Each gas is the one written molecule, though some would condense or form dimers, as those of Al and Ga do strongly. Plane-wave PAW DFT, with no zero-point terms. Learned potentials proposed the structures, r²SCAN+rVV10 converged them, and any other method is a single point on those. RPBE has no dispersion term, so can put a state that dispersion binds, as it does a large adsorbed molecule, far too high. This sort of step hasn't been checked against measurements on surfaces. With two or more ligands on the atom, one search alone can miss a far lower form. "], "members": [{"member": "CaO", "note": "[surface] + 2 HCl + pyridine → [vacancy, 2 H] + CaCl₂(py).", "r²SCAN+rVV10": -1.13, "HSE06-D3(BJ)": -0.97, "rev-vdW-DF2": -0.99, "RPBE": -1.3, "ωB97M-V": -1.08}, {"member": "CoO", "note": "[surface] + 2 HCl + pyridine → [vacancy, 2 H] + CoCl₂(py). HSE06-D3(BJ) and rev-vdW-DF2 are less sure here. Its own record lists a doubt.", "r²SCAN+rVV10": -1.33, "HSE06-D3(BJ)": -1.1, "rev-vdW-DF2": -1.87, "RPBE": -1.65}, {"member": "NiO", "note": "[surface] + 2 HCl + pyridine → [vacancy, 2 H] + NiCl₂(py). HSE06-D3(BJ) is less sure here.", "r²SCAN+rVV10": -0.79, "HSE06-D3(BJ)": -0.72, "rev-vdW-DF2": -1.01, "RPBE": -0.95, "ωB97M-V": -0.61}], "agreement": {"margin": 0.03, "all methods but RPBE": {"on_each_member's_sign": {"agree": 3, "disagree": 0}, "on_each_pair's_order": {"agree": 2, "disagree": 0, "too_close_to_tell": 1}}, "all methods": {"on_each_member's_sign": {"agree": 3, "disagree": 0}, "on_each_pair's_order": {"agree": 2, "disagree": 0, "too_close_to_tell": 1}}, "HSE06-D3(BJ) against r²SCAN+rVV10": {"on_each_member's_sign": {"agree": 3, "disagree": 0}, "on_each_pair's_order": {"agree": 3, "disagree": 0}, "mean_difference": 0.153, "mean_absolute_difference_as_percent_of_the_mean_size": 14.2, "mean_absolute_difference_in_changes_between_members_as_percent_of_their_mean_size": 29.6}, "rev-vdW-DF2 against r²SCAN+rVV10": {"on_each_member's_sign": {"agree": 3, "disagree": 0}, "on_each_pair's_order": {"agree": 2, "disagree": 0, "too_close_to_tell": 1}, "mean_difference": -0.207, "mean_absolute_difference_as_percent_of_the_mean_size": 27.7, "mean_absolute_difference_in_changes_between_members_as_percent_of_their_mean_size": 125.9}, "ωB97M-V against r²SCAN+rVV10": {"on_each_member's_sign": {"agree": 2, "disagree": 0}, "on_each_pair's_order": {"agree": 1, "disagree": 0}, "mean_difference": 0.115, "mean_absolute_difference_as_percent_of_the_mean_size": 12.0, "mean_absolute_difference_in_changes_between_members_as_percent_of_their_mean_size": 38.2}, "RPBE against r²SCAN+rVV10": {"on_each_member's_sign": {"agree": 3, "disagree": 0}, "on_each_pair's_order": {"agree": 3, "disagree": 0}, "mean_difference": -0.217, "mean_absolute_difference_as_percent_of_the_mean_size": 20.0, "mean_absolute_difference_in_changes_between_members_as_percent_of_their_mean_size": 29.6}}}, {"quantity": "the energy of the whole removal from the bulk crystal, in eV", "methods_and_checks": ["A model of a step in thermal atomic layer etching. Materials and reagents are varied systematically, so this pair needn't be a known or workable etch. Each value is the energy of its equation's right side less the left, so a large positive one is a very unfavourable step. What isn't in square brackets is a gas. Each gas is the one written molecule, though some would condense or form dimers, as those of Al and Ga do strongly. Plane-wave PAW DFT, with no zero-point terms. Learned potentials proposed the structures, r²SCAN+rVV10 converged them, and any other method is a single point on those. RPBE has no dispersion term, so can put a state that dispersion binds, as it does a large adsorbed molecule, far too high. This sort of step hasn't been checked against measurements on surfaces. With two or more ligands on the atom, one search alone can miss a far lower form. "], "members": [{"member": "CaO", "note": "[Ca's share of the crystal] + 2 HCl + pyridine → CaCl₂(py) + H₂O.", "r²SCAN+rVV10": -0.33, "HSE06-D3(BJ)": -0.24, "rev-vdW-DF2": -0.31, "RPBE": -0.93, "ωB97M-V": -0.36}, {"member": "CoO", "note": "[Co's share of the crystal] + 2 HCl + pyridine → CoCl₂(py) + H₂O. Its own record lists a doubt.", "r²SCAN+rVV10": -0.67, "HSE06-D3(BJ)": -0.8, "rev-vdW-DF2": -0.87, "RPBE": -1.45}, {"member": "NiO", "note": "[Ni's share of the crystal] + 2 HCl + pyridine → NiCl₂(py) + H₂O.", "r²SCAN+rVV10": -0.37, "HSE06-D3(BJ)": -0.51, "rev-vdW-DF2": -0.69, "RPBE": -1.25, "ωB97M-V": -0.36}], "agreement": {"margin": 0.03, "all methods but RPBE": {"on_each_member's_sign": {"agree": 3, "disagree": 0}, "on_each_pair's_order": {"agree": 2, "disagree": 0, "too_close_to_tell": 1}}, "all methods": {"on_each_member's_sign": {"agree": 3, "disagree": 0}, "on_each_pair's_order": {"agree": 2, "disagree": 0, "too_close_to_tell": 1}}, "HSE06-D3(BJ) against r²SCAN+rVV10": {"on_each_member's_sign": {"agree": 3, "disagree": 0}, "on_each_pair's_order": {"agree": 3, "disagree": 0}, "mean_difference": -0.06, "mean_absolute_difference_as_percent_of_the_mean_size": 26.3, "mean_absolute_difference_in_changes_between_members_as_percent_of_their_mean_size": 67.6}, "rev-vdW-DF2 against r²SCAN+rVV10": {"on_each_member's_sign": {"agree": 3, "disagree": 0}, "on_each_pair's_order": {"agree": 3, "disagree": 0}, "mean_difference": -0.167, "mean_absolute_difference_as_percent_of_the_mean_size": 39.4, "mean_absolute_difference_in_changes_between_members_as_percent_of_their_mean_size": 100.0}, "ωB97M-V against r²SCAN+rVV10": {"on_each_member's_sign": {"agree": 2, "disagree": 0}, "on_each_pair's_order": {"agree": 0, "disagree": 0, "too_close_to_tell": 1}, "mean_difference": -0.01, "mean_absolute_difference_as_percent_of_the_mean_size": 5.7, "mean_absolute_difference_in_changes_between_members_as_percent_of_their_mean_size": 100.0}, "RPBE against r²SCAN+rVV10": {"on_each_member's_sign": {"agree": 3, "disagree": 0}, "on_each_pair's_order": {"agree": 3, "disagree": 0}, "mean_difference": -0.753, "mean_absolute_difference_as_percent_of_the_mean_size": 165.0, "mean_absolute_difference_in_changes_between_members_as_percent_of_their_mean_size": 82.4}}}]}